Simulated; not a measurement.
{"formula": "Mg3Ir8B6", "space_group": "Fmmm", "property": "Bader charges", "method": {"name": "r²SCAN, with Bader's analysis of the density", "program": "our DFT code", "known_error": "In our tests on over 100 crystals, our DFT code's and VASP's mean charges of an element differed by 0.01 e in the median, and by about 0.3 e at most, in perchlorates, where our DFT code's match a calculation with all the electrons."}, "notes": ["Sites are numbered by element in the order of the structure's list, and are given only where an element's atoms differ by 0.05 e or more.", "A Bader charge is not an oxidation state: in a salt it's usually smaller, and in an alloy it also counts how the atoms share the space.", "Our own script averages the atoms' charges, and gives any maximum of the density on a bond between two like atoms of a non-metal or metalloid to those atoms.", "Electrons between the atoms, as in an electride, count as an atom's unless the density has a maximum there.", "The values leave out spin–orbit coupling."], "values": {"mean_charges_e": {"Mg": 1.68, "Ir": -0.74, "B": 0.15}, "charges_of_unlike_sites_e": {"Ir1": -0.96, "Ir2": -0.79, "Ir3": -0.61}, "mean_basin_volumes_Å3": {"Mg": 6.1, "Ir": 19.6, "B": 7.4}}, "structure": {"cell": {"a": 5.469, "b": 9.452, "c": 17.009}, "sites": [["Mg", "4a", 0, 0, 0], ["Mg", "8i", 0, 0, 0.1724], ["Ir", "8f", 0.25, 0.25, 0.25], ["Ir", "8i", 0, 0, 0.4163], ["Ir", "16j", 0.25, 0.25, 0.0862], ["B", "8h", 0, 0.3255, 0], ["B", "16m", 0, 0.1457, 0.3238]], "relaxed_in": "r²SCAN", "starting_structure": "a guess, made by putting other elements into a known structure and scaling its cell"}, "ground_state": {"method": "r²SCAN", "program": "our DFT code", "energy_above_hull_meV_per_atom": 7, "magnetic_order": "none"}, "run_times": {"this_property": ["Our DFT code, r²SCAN single point with Bader charges (17 atoms, 405 k-points): 38 s on 16 vCPUs (Intel Xeon)."]}}